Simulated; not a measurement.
{"formula": "Ac2SiO4(CO3)", "space_group": "P-1", "property": "Bader charges", "method": {"name": "r²SCAN, with Bader's analysis of the density", "program": "our DFT code", "known_error": "In our tests on over 100 crystals, our DFT code's and VASP's mean charges of an element differed by 0.01 e in the median, and by about 0.3 e at most, in perchlorates, where our DFT code's match a calculation with all the electrons."}, "notes": ["Sites are numbered by element in the order of the structure's list, and are given only where an element's atoms differ by 0.05 e or more.", "A Bader charge is not an oxidation state: in a salt it's usually smaller, and in an alloy it also counts how the atoms share the space.", "Our own script averages the atoms' charges, and gives any maximum of the density on a bond between two like atoms of a non-metal or metalloid to those atoms.", "The values leave out spin–orbit coupling.", "The remaining notes are on the crystal's structure and ground state.", "The gap in r²SCAN is typically 20 to 30% too narrow, by our tests."], "values": {"mean_charges_e": {"Ac": 2.39, "Si": 3.3, "C": 2.39, "O": -1.5}, "charges_of_unlike_sites_e": {"O1": -1.6, "O2": -1.61, "O3": -1.35, "O4": -1.61, "O5": -1.61, "O6": -1.34, "O7": -1.35}, "mean_basin_volumes_Å3": {"Ac": 21.0, "Si": 2.9, "C": 3.0, "O": 15.0}}, "structure": {"cell": {"a": 6.861, "b": 6.936, "c": 7.236, "alpha": 117.04, "beta": 94.55, "gamma": 90.36}, "sites": [["Ac", "2i", 0.0934, 0.2565, 0.283], ["Ac", "2i", 0.3587, 0.221, 0.7827], ["Si", "2i", 0.1499, 0.7595, 0.2296], ["C", "2i", 0.3996, 0.6919, 0.7354], ["O", "2i", 0.0136, 0.1581, 0.8972], ["O", "2i", 0.0254, 0.6555, 0.3491], ["O", "2i", 0.2784, 0.8371, 0.751], ["O", "2i", 0.2824, 0.9819, 0.3874], ["O", "2i", 0.2996, 0.5946, 0.0775], ["O", "2i", 0.3497, 0.4911, 0.6211], ["O", "2i", 0.4309, 0.2475, 0.162]], "relaxed_in": "r²SCAN", "starting_structure": "a guess, made by putting other elements into another crystal's structure, and relaxing or resizing it with learned potentials"}, "ground_state": {"method": "r²SCAN", "program": "our DFT code", "energy_above_hull_meV_per_atom": 0, "magnetic_order": "none"}, "run_times": {"this_property": ["Our DFT code, r²SCAN single point with Bader charges (22 atoms, 140 k-points): 28 s on 16 vCPUs (Intel Xeon)."]}}